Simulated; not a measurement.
{"property": "local vibrational modes of a defect", "host": "hexagonal La₂O₃", "formula": "La2O3", "defect": "N on a site of O paired with an interstitial H", "symbol": "N_O–H_i", "charge": "0", "space_group_of_the_host": "P-3m1", "series": ["Local modes of an interstitial H paired with another defect, in hexagonal La₂O₃", "Local modes of N_O–H_i in hexagonal La₂O₃, by charge", "Local modes of N_O–H_i(0) across hosts"], "method": "Every value is calculated by DFT, and not measured, in the plane-wave PAW program VASP 6.6.1, and is in the meta-GGA r²SCAN unless it's under another method's name. The cell has 70 sites, on the lattice of r²SCAN in our DFT code, with one mean-value k-point, a cutoff of 500 eV and the PAW files H_GW, La_GW, N_GW_new and O_GW_new. Each run began with a rough one in PBEsol. The form and spin that it starts from were the lowest at this charge in HSE06, in a search of many sites, shapes and spins in our DFT code, on an earlier build, in which this charge is stable for some Fermi levels. That leaves out states whose carrier spreads into the host's bands. Such a search misses a lower form in about 4% of cases. r²SCAN relaxed that start, and moved each light atom (H#2 and N#1) by ±0.02 Å along three axes. The other force constants began as the perfect supercell's in r²SCAN, with guessed springs for new bonds. Those that a local mode needs were then calculated, by further moves along it, until at least 95% of it lay along calculated moves. That analysis is by our own code. To compare methods, the screened hybrid HSE06 and the GGAs PBEsol and RPBE were each set to relax the defect in that cell, and to move it there along the highest of those modes, up to three (only the highest of a degenerate set), allowing for a small change in their shape. All keep that one lattice. Each method's own would change its values. A stretch's anharmonic levels solve Schrödinger's equation on r²SCAN's curve along that mode alone. That leaves out its coupling to bends, rotation and the neighbours' own motion, which matters most for H between two atoms or in a strong hydrogen bond. There is no dispersion term, spin–orbit coupling, temperature or zero-point expansion of the lattice.", "lab_check": "For modes of H, r²SCAN passed a check against 43 measured lines, mostly stretches, in Si, Ge, III–V and II–VI compounds and oxides. Taking the anharmonic fundamental where one is given, it was 3.3% off on average and 12% at worst, and its changes between defects in one host were 15% off, with the right sign in all 61 that were over 3%. Ten of those stretches have only a harmonic value, which was 5% too high on average. With the same anharmonic shifts, HSE06 was about 4% off (mostly too high), PBEsol 6% (mostly too low) and RPBE 3%. For modes of heavier atoms, r²SCAN passed a check against 45 measured lines in semiconductors, with none in an oxide. It found no mode for one. Its harmonic values of the rest were 2.0% off on average and 9% at worst, and its changes between defects in one host were 8% off, with the right sign in 269 of the 270 that were over 3%. HSE06 was about 2% off, and PBEsol and RPBE 3 to 4% too low. Over both H and heavier atoms, 45 isotope shifts were 4.6% off. Most of the measured lines were read in abstracts, reviews and tables, and no mode in a gap of the host's bands was among them.", "known_error": "In 95 defects in oxides, nitrides and other crystals with wide gaps, a cell of about twice this size changed local modes by 0.5% on average and 2.6% at most, but for one that relaxed otherwise. A 2×2×2 k-mesh changed those of about 120 defects by 0.2% on average and 3% at most. Harder PAW files at 950 eV changed 115 defects' modes by 0.5% on average and 7% at most. Moving every atom changed three defects' by at most 0.2%. A mode near a band's edge can count as local in one cell and not in another, and one can be missed if it's weakly localised, above all in a gap, or if it lies mostly on a displaced neighbour. Under 1,000 cm⁻¹ HSE06's values, which come from its forces, are now and then rough. ", "definitions": "A local mode here lies outside the perfect crystal's phonon bands (over 1% above their top, or in a gap and 2.5% clear of them), and has at least 30% of its kinetic energy on the light atoms and their neighbours. The defect's other atoms may have modes of their own, which are given apart, and only where they were calculated and lie over 2% above the bands. The point group is that of the atoms within about 3 Å of the defect, to 0.05 Å. Modes that it makes degenerate are given as one, at their mean, since the cell's shape and its k-points can split them, and can lower the point group too. Wavenumbers are harmonic unless they're called anharmonic, and are for each element's commonest isotope. Whether a mode shows in infrared absorption or Raman scattering isn't calculated. A light atom's force constants and own wavenumbers are with every other atom held, along its three principal axes, and aren't lines of a spectrum. Its quartiles are those of the wavenumbers among which its kinetic energy along that axis is shared once all atoms move. Inside the host's bands these are rough, since they rest mostly on the perfect crystal's force constants, and are no sharp lines. A small v is a vacancy.", "notes": ["In its shape's description a list of an atom's neighbours stops at twelve, so more can lie within its range of lengths."], "structure_in_r²SCAN": {"shape": "One N lies on a 6-fold site of O, with 1 H at 1.02 Å, 6 La at 2.68 to 2.87 Å and 5 O at 3.12 to 3.18 Å. One H lies between the sites, with 1 N at 1.02 Å, 3 La at 2.44 to 2.45 Å and 3 O at 2.55 to 2.56 Å. Those two atoms are 1.02 Å apart.", "point_group": "C3v", "atoms_Å": {"N#1": "0.000 0.000 0.000", "H#2": "0.007 0.005 1.021", "La#3": "0.010 2.373 1.613", "La#4": "-2.044 -1.184 1.615", "La#5": "2.064 -1.183 1.613", "O#6": "-1.926 1.121 2.260", "O#7": "0.010 -2.241 2.253", "La#8": "-0.002 -2.259 -1.444", "La#9": "1.955 1.135 -1.444", "La#10": "-1.964 1.131 -1.447", "O#11": "1.976 -1.140 -2.125", "O#12": "-0.005 2.284 -2.130", "O#13": "-1.979 -1.140 -2.131"}, "largest_force_left_eV/Å": 0.004}, "electrons_in_r²SCAN": {"net_spin_μB": 0, "least_gap_within_one_spin_at_the_k_point_eV": 3.84, "energies_of_other_net_spins_above_it_unrelaxed_eV": {"2 μB": 3.8}}, "top_of_the_host's_phonon_bands_in_r²SCAN": "552 cm⁻¹, from the force constants of a perfect cell of 120 sites. Those lack the long-range field of the longest longitudinal optical waves, which may lie higher, or in a gap. Without that field a gap among the optical bands can also close, and a mode in it then isn't listed.", "local_modes": [{"r²SCAN_wavenumber_cm⁻¹": 3393, "degeneracy": 1, "lies": "515% above the host's phonon bands", "motion": "It mainly stretches N#1–H#2.", "shares_of_its_kinetic_energy": {"H#2": 0.93, "N#1": 0.07}, "moves_for_a_longest_of_1": {"N#1": "0.00 0.00 -0.07", "H#2": "0.01 0.00 1.00"}, "changes_of_bonds_with_those_moves": {"N#1–H#2": 1.07, "H#2–La#3": -0.25, "H#2–La#4": -0.23, "H#2–La#5": -0.25}, "direction_of_H#2's_move": "0° from the c axis", "isotopes_in_r²SCAN": [{"change": "D in place of H at H#2", "wavenumber_cm⁻¹": 2480, "shift_cm⁻¹": -913.6, "ratio_of_H's_to_D's": 1.368}, {"change": "¹⁵N in place of ¹⁴N at N#1", "wavenumber_cm⁻¹": 3386, "shift_cm⁻¹": -7.5}], "anharmonic_in_r²SCAN": {"fundamental_cm⁻¹": 3237, "change_from_the_harmonic_%": -4.6, "first_overtone_cm⁻¹": 6315, "fundamental_with_D_cm⁻¹": 2396, "ratio_of_H's_to_D's": 1.351, "change_in_N#1–H#2_in_Å_and_energy_in_eV": ["-0.262 2.600", "-0.131 0.460", "0.000 0.000", "0.131 0.258", "0.262 0.798", "0.393 1.410"]}, "by_method_cm⁻¹": {"r²SCAN": 3393, "HSE06": 3430, "PBEsol": 3262, "RPBE": 3309}, "methods'_range_as_%_of_their_mean": 5.0}, {"r²SCAN_wavenumber_cm⁻¹": 806, "degeneracy": 2, "split_in_this_cell_into_cm⁻¹": [813, 799], "lies": "46% above the host's phonon bands", "motion": "H#2 moves across its bond to N#1: a bend, or wag.", "shares_of_its_kinetic_energy": {"H#2": 0.98}, "isotopes_in_r²SCAN": [{"change": "D in place of H at H#2", "wavenumber_cm⁻¹": 579, "shift_cm⁻¹": -227.5, "ratio_of_H's_to_D's": 1.393}], "by_method_cm⁻¹": {"r²SCAN": 813, "HSE06": 783, "PBEsol": 749, "RPBE": 776}, "methods'_range_as_%_of_their_mean": 8.3}], "light_atoms_in_r²SCAN": [{"atom": "H#2", "neighbours_Å": {"N#1": 1.021, "La#3": 2.442, "La#4": 2.444, "La#5": 2.447}, "nearest_N_O_or_F_that_it_faces": "O#6, at 2.55 Å from it and 3.17 Å from N#1, with an angle of 119° at the H", "principal_axes": [{"axis": "0.01 0.01 1.00", "force_constant_eV/Å²": 39.9, "own_wavenumber_cm⁻¹": 3279, "quartiles_cm⁻¹": [3390, 3390, 3390]}, {"axis": "0.49 0.87 -0.01", "force_constant_eV/Å²": 2.41, "own_wavenumber_cm⁻¹": 806, "quartiles_cm⁻¹": [810, 810, 810]}, {"axis": "0.87 -0.49 0.00", "force_constant_eV/Å²": 2.33, "own_wavenumber_cm⁻¹": 792, "quartiles_cm⁻¹": [800, 800, 800]}], "harmonic_zero_point_energy_saved_by_D_meV": 86}, {"atom": "N#1", "neighbours_Å": {"H#2": 1.021, "La#8": 2.681, "La#9": 2.683, "La#10": 2.689, "La#4": 2.861, "La#3": 2.87, "La#5": 2.874, "O#11": 3.118, "O#12": 3.123, "O#13": 3.124, "O#6": 3.174, "O#7": 3.178}, "principal_axes": [{"axis": "0.00 0.00 1.00", "force_constant_eV/Å²": 44.9, "own_wavenumber_cm⁻¹": 934, "quartiles_cm⁻¹": [280, 280, 390]}, {"axis": "0.52 0.85 -0.01", "force_constant_eV/Å²": 3.75, "own_wavenumber_cm⁻¹": 270, "quartiles_cm⁻¹": [210, 220, 280]}, {"axis": "0.85 -0.52 0.00", "force_constant_eV/Å²": 3.7, "own_wavenumber_cm⁻¹": 268, "quartiles_cm⁻¹": [200, 220, 280]}]}], "bonds_by_method_Å": {"H#2···O#6": {"r²SCAN": 2.553, "HSE06": 2.559, "PBEsol": 2.555, "RPBE": 2.549}, "N#1–H#2": {"r²SCAN": 1.021, "HSE06": 1.02, "PBEsol": 1.036, "RPBE": 1.029}}, "host_crystal": {"primitive_cell_Å": ["3.9352 0.0000 0.0000", "-1.9676 3.4080 0.0000", "0.0000 0.0000 6.1270"], "supercell_matrices": {"70 sites": [[2, -1, 0], [-1, -3, -1], [1, 3, -1]]}}, "run_times": ["r²SCAN relaxation, force constants and local modes, in VASP, in the small cell (71 atoms): 3,391 s on 16 vCPUs (AMD EPYC).", "HSE06 relaxation and displacements, in VASP, in the small cell (71 atoms): 1,939 s on 32 vCPUs (Intel Xeon).", "PBEsol relaxation and displacements, in VASP, in the small cell (71 atoms): 829 s on 16 vCPUs (AMD EPYC).", "RPBE relaxation and displacements, in VASP, in the small cell (71 atoms): 560 s on 16 vCPUs (AMD EPYC).", "r²SCAN single point at another spin, in VASP, in the small cell (71 atoms): 618 s on 16 vCPUs (AMD EPYC)."]}